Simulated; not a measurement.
{"property": "ideal shear strength", "host": "Si2N2O", "host_structure": "sinoite", "load": "shear on (0 0 1) along [1 1 0]", "series": ["Ideal strengths of sinoite Si2N2O", "The ideal strength of sinoite crystals in shear on (0 0 1) along [1 1 0]"], "definition": "The crystal's (0 0 1) planes, whose normal is z, are sheared evenly towards [1 1 0], which is x, with its atoms and the other five stresses relaxed. The ideal strength is the first peak of the true stress against the engineering strain, along a path that keeps the cell's periodicity and the symmetry that the load leaves. It is an upper bound for a crystal with no defects, and real ones usually fail far below it.", "method": "r²SCAN, PBEsol and RPBE each relaxed the crystal and followed its own path, in VASP 6.6.1 (a patched build), in a cell of 10 atoms with 192 k-points and Gaussian smearing of 0.07 eV. All values are from plane waves to 600 eV and the PAW datasets Si, N_GW_new and O_GW_new. Stresses were corrected for the basis's Pulay stress. An optimiser of ours relaxed whatever the load's symmetry leaves free, until what was left should change the stress by about 1% or 0.02 GPa, though a point, even the peak, can be some 6% high where the crystal is about to give way. The highest point was then nudged, within that symmetry, and relaxed again more tightly. A fall of under 2% or 0.03 GPa isn't counted as a peak. The peak is the highest calculated point, so its strain can be off by half a step, and its stress can be about 2% low. HSE06 is a single point at r²SCAN's peak, on 32 k-points. Its stress is the slope of its energy along that path, with r²SCAN's change to the finer mesh added, so it only estimates its own peak. The runs had no spin. r²SCAN's path was tested near its highest stress, and further back if it was unstable there. The test took the phonons by finite displacements (Phonopy), at Γ alone, and long waves in every direction from the elastic constants under that stress. It misses instabilities at other wavevectors, and any that has healed by that strain. Wavevectors are in the conventional cell's reciprocal vectors. Gaps are those on the k-mesh. There is no spin–orbit coupling, zero-point motion or temperature.", "known_errors": "On the cases calculated so far, the main method missed its check against published measurements, most of them taken from abstracts or at second hand: a crystal's lowest limit in shear differed from the stress at an indenter's first pop-in by 38% (1.9 GPa) at the median of 22 crystals, and was the higher in 12, and the order was right in 83% of the pairs whose measurements differ by over 30%. In a sample of cases, a finer k-mesh with less smearing moved most peaks by under 1%, but several metals' by up to 7%. Where a curve pauses, the mesh can also decide whether that pause counts as the first peak, and so change the value severalfold. Single points in a second code, our DFT code, on the same structures gave most peak stresses within 2%, and all over 1 GPa within 6%. Where PBEsol's peak was estimated in the same way as HSE06's, as a test, it missed that functional's own by 1% at the median, but by over 10% in a few cases.", "peak_stress_GPa": {"r2SCAN": 19.2, "PBEsol": 16.6, "RPBE": 17.9, "HSE06": 18.8}, "agreement": "The methods span 2.6 GPa, or 14% of their mean size.", "strain_at_the_peak_percent": {"r2SCAN": 28.0, "PBEsol": 28.0, "RPBE": 29.5}, "how_the_path_ends": {"r2SCAN and RPBE": "The stress passes through a smooth peak.", "PBEsol": "The stress falls steeply or the crystal gives way between the peak and a strain of 28.4%."}, "earlier_instability": "In r²SCAN no tested phonon or long wave is clearly unstable at a strain of 26.2%, where the stress is 96% of its highest.", "peak_stress_over_modulus_under_this_load_r2SCAN": 0.252, "unstrained_crystal": {"space_group": "Cmc2_1 (36)", "conventional_cell_to_which_the_indices_refer": {"r2SCAN": {"a_ang": 8.882, "b_ang": 5.498, "c_ang": 4.854}, "PBEsol": {"a_ang": 8.926, "b_ang": 5.519, "c_ang": 4.867}, "RPBE": {"a_ang": 9.003, "b_ang": 5.574, "c_ang": 4.921}}, "modulus_under_this_load_from_the_elastic_constants_r2SCAN_GPa": 76, "the_same_from_a_parabola_through_the_path's_first_three_points_r2SCAN_GPa": 76, "structure_r2SCAN": {"cell_ang": [[2.329, -4.675, 0.0], [5.223, 0.0, 0.0], [0.0, 0.0, 4.854]], "atoms_ang": ["Si 1.771 -0.122 1.367", "Si 5.780 -4.553 3.794", "Si 0.899 -1.531 3.794", "Si 6.653 -3.144 1.367", "N 2.007 -0.439 3.041", "N 5.545 -4.236 0.614", "N 1.287 -1.600 0.614", "N 6.264 -3.075 3.041", "O 2.941 -3.686 1.114", "O 4.610 -0.989 3.541"]}}, "path_r2SCAN": {"columns": ["strain_percent", "stress_GPa", "energy_meV_per_atom", "volume_change_percent", "strain_along_z_percent", "the_Si–N_bond_that_stretches_most_ang", "gap_eV"], "rows": ["0.0 | 0.0 | 0.0 | 0.0 | 0.0 | 1.72 | 5.64", "1.4 | 1.06 | 0.5 | 0.0 | 0.0 | 1.721 | 5.64", "3.5 | 2.66 | 3.4 | -0.1 | 0.0 | 1.724 | 5.62", "7.0 | 5.3 | 13.8 | -0.2 | -0.1 | 1.729 | 5.56", "10.5 | 7.92 | 31.0 | -0.4 | -0.2 | 1.734 | 5.47", "14.0 | 10.5 | 55.2 | -0.6 | -0.4 | 1.741 | 5.33", "17.5 | 13.0 | 86.2 | -1.0 | -0.6 | 1.749 | 5.16", "21.0 | 15.3 | 124.0 | -1.4 | -0.9 | 1.759 | 4.96", "24.5 | 17.6 | 168.3 | -1.8 | -1.2 | 1.769 | 4.71", "26.2 | 18.4 | 192.7 | -1.9 | -1.4 | 1.774 | 4.55", "28.0 | 19.2 | 218.5 | -1.9 | -1.6 | 1.78 | 4.36", "28.9 | 18.6 | 234.9 | -2.0 | -1.8 | 1.785 | 4.24", "31.5 | 18.5 | 278.1 | -4.0 | -2.6 | 1.795 | 4.35"]}, "tests_of_stability_r2SCAN": {"columns": ["strain_percent", "lowest_phonon", "stiffness_of_the_softest_long_wave_GPa"], "rows": ["26.2 | 3.43 THz at Γ | 46.6"]}, "path_PBEsol_strain_percent_and_stress_GPa": "0.0 0.0; 1.4 0.96; 3.5 2.38; 7.0 4.74; 10.5 7.07; 14.0 9.34; 17.5 11.5; 21.0 13.6; 24.5 15.5; 26.2 16.2; 28.0 16.6; 28.4 15.8", "path_RPBE_strain_percent_and_stress_GPa": "0.0 0.0; 1.4 1.0; 3.5 2.48; 7.0 4.95; 10.5 7.38; 14.0 9.74; 17.5 12.0; 21.0 14.2; 24.5 16.2; 28.0 17.7; 28.8 17.8; 29.5 17.9; 31.5 17.7; 35.0 17.6", "at_the_highest_stress_r2SCAN": {"space_group": "P1 (1)", "stresses_xx_yy_zz_yz_xz_xy_GPa_tension_positive": [-0.04, -0.02, 0.01, -0.01, 19.2, 0.0], "bonds_in_the_cell_with_their_lengths_unstrained_and_here_ang": ["1 Si–N: 1.72 to 1.78", "1 Si–N: 1.72 to 1.77", "1 Si–N: 1.73 to 1.78", "1 Si–N: 1.72 to 1.76", "1 Si–O: 1.63 to 1.66", "1 Si–O: 1.63 to 1.64", "2 Si–N: 1.72 to 1.73", "3 more sets", "1 Si–O: 1.63 to 1.62", "2 Si–N: 1.73 to 1.70", "1 Si–N: 1.72 to 1.68"], "structure": {"cell_ang": [[2.218, -4.824, 0.0], [5.045, 0.0, 0.0], [1.359, -0.339, 4.776]], "atoms_ang": ["Si 2.080 -0.293 1.448", "Si 6.600 -4.873 3.679", "Si 1.960 -1.841 3.846", "Si 6.712 -3.325 1.275", "N 2.879 -0.668 2.975", "N 5.476 -4.277 0.587", "N 1.480 -1.739 0.599", "N 6.803 -3.326 3.001", "O 3.059 -4.120 1.041", "O 5.511 -1.215 3.482"]}}, "gaps_there_on_HSE06's_mesh_eV": {"HSE06": 5.39, "r2SCAN": 4.36}, "run_times": ["r²SCAN relaxation of the crystal, in VASP (10 atoms): 195 s on 32 vCPUs (AMD EPYC).", "r²SCAN relaxations along the path, in VASP, 2 runs (10 atoms): 1,085 to 1,223 s each on 32 vCPUs (AMD EPYC).", "HSE06 single point at the peak, in VASP (10 atoms): 284 s on 32 vCPUs (AMD EPYC).", "r²SCAN single point at the peak, in VASP (10 atoms): 16 s on 32 vCPUs (AMD EPYC).", "r²SCAN phonons and stiffness of the unstrained crystal, in VASP (20 atoms): 1,104 s on 32 vCPUs (AMD EPYC).", "r²SCAN phonons and stiffness of the strained crystal, in VASP (10 atoms): 1,588 s on 32 vCPUs (AMD EPYC).", "PBEsol relaxation of the crystal, in VASP (10 atoms): 74 s on 32 vCPUs (AMD EPYC).", "PBEsol relaxations along the path, in VASP, 2 runs (10 atoms): 307 to 1,219 s each on 32 vCPUs (AMD EPYC).", "RPBE relaxation of the crystal, in VASP (10 atoms): 69 s on 32 vCPUs (AMD EPYC).", "RPBE relaxations along the path, in VASP, 2 runs (10 atoms): 151 to 1,301 s each on 32 vCPUs (AMD EPYC)."]}